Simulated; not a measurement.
{"property": "local vibrational modes of a defect", "host": "hafnon, HfSiO₄", "formula": "HfSiO4", "defect": "N on a site of O paired with a vacancy of O", "symbol": "N_O–v_O", "charge": "+2", "space_group_of_the_host": "I4_1/amd", "series": ["Local modes of N on a site of O paired with another defect, in hafnon, HfSiO₄", "Local modes of N_O–v_O in hafnon, HfSiO₄, by charge", "Local modes of N_O–v_O(+2) across hosts"], "method": "Every value is calculated by DFT, and not measured, in the plane-wave PAW program VASP 6.6.1, and is in the meta-GGA r²SCAN unless it's under another method's name. The cell has 96 sites, on the lattice of r²SCAN in our DFT code, with one mean-value k-point, a cutoff of 500 eV and the PAW files Hf_sv_GW, N_GW_new, O_GW_new and Si. Its charge has a uniform background, and its forces no correction for that. Each run began with a rough one in PBEsol, from neutral atoms, whose mismatch in charge can set off a BRMIX warning there. The form and spin that it starts from were the lowest at this charge in HSE06, in a search of many sites, shapes and spins in our DFT code, on an earlier build, in which this charge is stable for some Fermi levels. That leaves out states whose carrier spreads into the host's bands. Such a search misses a lower form in about 4% of cases. r²SCAN relaxed that start, and moved the light atom (N#1) by ±0.02 Å along three axes. The other force constants began as the perfect supercell's in r²SCAN, with guessed springs for new bonds. Those that a local mode needs were then calculated, by further moves along it, until at least 95% of it lay along calculated moves. That analysis is by our own code. To compare methods, the screened hybrid HSE06 and the GGAs PBEsol and RPBE were each set to relax the defect in that cell, and to move it there along the highest of those modes, up to three (only the highest of a degenerate set), allowing for a small change in their shape. All keep that one lattice. Each method's own would change its values. There is no dispersion term, spin–orbit coupling, temperature or zero-point expansion of the lattice.", "lab_check": "For modes of heavier atoms, r²SCAN passed a check against 45 measured lines in semiconductors, with none in an oxide. It found no mode for one. Its harmonic values of the rest were 2.0% off on average and 9% at worst, and its changes between defects in one host were 8% off, with the right sign in 269 of the 270 that were over 3%. HSE06 was about 2% off, and PBEsol and RPBE 3 to 4% too low. Over both H and heavier atoms, 45 isotope shifts were 4.6% off. Most of the measured lines were read in abstracts, reviews and tables, and no mode in a gap of the host's bands was among them.", "known_error": "In 95 defects in oxides, nitrides and other crystals with wide gaps, a cell of about twice this size changed local modes by 0.5% on average and 2.6% at most, but for one that relaxed otherwise. A 2×2×2 k-mesh changed those of about 120 defects by 0.2% on average and 3% at most. Harder PAW files at 950 eV changed 115 defects' modes by 0.5% on average and 7% at most. Moving every atom changed three defects' by at most 0.2%. A mode near a band's edge can count as local in one cell and not in another, and one can be missed if it's weakly localised, above all in a gap, or if it lies mostly on a displaced neighbour. Under 1,000 cm⁻¹ HSE06's values, which come from its forces, are now and then rough. ", "definitions": "A local mode here lies outside the perfect crystal's phonon bands (over 1% above their top, or in a gap and 2.5% clear of them), and has at least 30% of its kinetic energy on the light atoms and their neighbours. The defect's other atoms may have modes of their own, which are given apart, and only where they were calculated and lie over 2% above the bands. The point group is that of the atoms within about 3 Å of the defect, to 0.05 Å. Modes that it makes degenerate are given as one, at their mean, since the cell's shape and its k-points can split them, and can lower the point group too. Wavenumbers are harmonic unless they're called anharmonic, and are for each element's commonest isotope. Whether a mode shows in infrared absorption or Raman scattering isn't calculated. A light atom's force constants and own wavenumbers are with every other atom held, along its three principal axes, and aren't lines of a spectrum. Its quartiles are those of the wavenumbers among which its kinetic energy along that axis is shared once all atoms move. Inside the host's bands these are rough, since they rest mostly on the perfect crystal's force constants, and are no sharp lines. A small v is a vacancy.", "notes": ["In the run with a net spin of 3 μB the energy stopped changing before the density was self-consistent, so that energy is rough."], "structure_in_r²SCAN": {"shape": "One N lies on a 3-fold site of O, with 1 Si at 1.76 Å and 2 Hf at 2.17 to 2.25 Å. A 3-fold site of O is empty, 2.24 Å from the N. Of the host's other atoms, these have drawn together: O–Si from 3.30 to 1.76 Å. Of the host's other atoms, these have drawn apart: O–Hf from 2.26 to 3.15 Å.", "point_group": "Cs", "atoms_Å": {"N#1": "0.000 0.000 0.000", "Si#2": "0.000 1.252 -1.240", "Hf#3": "-0.001 -2.166 0.120", "Hf#4": "0.000 1.450 1.726", "O#5": "0.002 -3.780 5.042", "Si#6": "0.000 -2.676 3.668"}, "largest_force_left_eV/Å": 0.01}, "electrons_in_r²SCAN": {"net_spin_μB": 1, "moments_in_the_atoms'_spheres_μB": {"N#1": 0.61}, "least_gap_within_one_spin_at_the_k_point_eV": 2.23, "energies_of_other_net_spins_above_it_unrelaxed_eV": {"3 μB": 4.85}}, "top_of_the_host's_phonon_bands_in_r²SCAN": "1117 cm⁻¹, from the force constants of a perfect cell of 180 sites. Those lack the long-range field of the longest longitudinal optical waves, which may lie higher, or in a gap. Without that field a gap among the optical bands can also close, and a mode in it then isn't listed.", "local_modes": [{"r²SCAN_wavenumber_cm⁻¹": 815, "degeneracy": 1, "lies": "in the gap between the host's phonon bands, from 681 to 877 cm⁻¹", "motion": "It mainly stretches Si#2–N#1.", "shares_of_its_kinetic_energy": {"N#1": 0.67, "Si#2": 0.22}, "moves_for_a_longest_of_1": {"N#1": "0.00 -0.89 0.46", "Si#2": "0.00 0.38 -0.13"}, "changes_of_bonds_with_those_moves": {"N#1–Si#2": 1.32, "N#1–Hf#3": -0.92, "N#1–Hf#4": 0.22}, "direction_of_N#1's_move": "62° from the c axis", "isotopes_in_r²SCAN": [{"change": "¹⁵N in place of ¹⁴N at N#1", "wavenumber_cm⁻¹": 797, "shift_cm⁻¹": -18.5}, {"change": "³⁰Si in place of ²⁸Si at Si#2", "wavenumber_cm⁻¹": 809, "shift_cm⁻¹": -5.9}], "by_method_cm⁻¹": {"r²SCAN": 815, "HSE06": 813, "PBEsol": 802, "RPBE": 825}, "methods'_range_as_%_of_their_mean": 2.8}], "light_atoms_in_r²SCAN": [{"atom": "N#1", "neighbours_Å": {"Si#2": 1.762, "Hf#3": 2.169, "Hf#4": 2.254}, "principal_axes": [{"axis": "0.00 0.92 -0.39", "force_constant_eV/Å²": 30.0, "own_wavenumber_cm⁻¹": 764, "quartiles_cm⁻¹": [820, 820, 820]}, {"axis": "0.00 -0.39 -0.92", "force_constant_eV/Å²": 12.0, "own_wavenumber_cm⁻¹": 483, "quartiles_cm⁻¹": [400, 470, 530]}, {"axis": "1.00 0.00 0.00", "force_constant_eV/Å²": 7.3, "own_wavenumber_cm⁻¹": 376, "quartiles_cm⁻¹": [300, 370, 420]}]}], "bonds_by_method_Å": {"N#1–Si#2": {"r²SCAN": 1.762, "HSE06": 1.765, "PBEsol": 1.762, "RPBE": 1.757}}, "host_crystal": {"primitive_cell_Å": ["3.2906 3.2906 2.9854", "-3.2906 -3.2906 2.9854", "3.2906 -3.2906 -2.9854"], "supercell_matrices": {"96 sites": [[-2, 0, 0], [0, 0, -2], [-2, -2, -2]]}}, "run_times": ["r²SCAN relaxation, force constants and local modes, in VASP, in the small cell (95 atoms): 5,700 s on 16 vCPUs (Intel Xeon).", "HSE06 relaxation and displacements, in VASP, in the small cell (95 atoms): 5,547 s on 32 vCPUs (Intel Xeon).", "PBEsol relaxation and displacements, in VASP, in the small cell (95 atoms): 1,358 s on 16 vCPUs (Intel Xeon).", "RPBE relaxation and displacements, in VASP, in the small cell (95 atoms): 1,393 s on 16 vCPUs (AMD EPYC).", "r²SCAN single point at another spin, in VASP, in the small cell (95 atoms): 942 s on 16 vCPUs (Intel Xeon)."]}